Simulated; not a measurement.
{"step": "CH2CHCHCH2O* → CH2CHCHCHO* + H*", "face": "Rh(111)", "method": "r²SCAN+rVV10 single points in two plane-wave PAW programs, our DFT code and VASP 6.6.1 (at 600 eV, mostly on its GW or hard potentials, with real-space projectors and from a rough start in RPBE), on a saddle and the minima on its two sides, as rev-vdW-DF2 made them from a learned potential's path. They share the slab of 64 atoms, the k-mesh and the smearing. Both values are without spin, so that they can be compared. rev-vdW-DF2 found no moment at the saddle, though r²SCAN may have a lower, magnetic state. The minima needn't be the lowest states of the reactants and products, and a star marks what is adsorbed. This tests the programs, and says nothing of the functional's own error.", "bonded": {"before": "C to 1 Rh (×3); O to 1 Rh", "top": "C to 1 Rh (×3); H to 1 Rh; O to 1 Rh", "after": "C to 1 Rh (×4); H to 3 Rh; O to 1 Rh"}, "top_above_the_minimum_before_it_eV": {"our DFT code": 0.135, "VASP": 0.137, "difference": "0.002 eV, 1.5% of their mean size"}, "top_above_the_minimum_after_it_eV": {"our DFT code": 0.847, "VASP": 0.847, "difference": "0.000 eV, 0.0% of their mean size"}, "run_times": ["r²SCAN+rVV10 single point on a slab in our DFT code, with a search for lower electronic states, 3 runs (75 atoms): 148 to 648 s each on 16 vCPUs (AMD EPYC, Intel Xeon)."]}